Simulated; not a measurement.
{"formula": "Ti4VRh3", "space_group": "I4/mmm", "property": "Bader charges", "method": {"name": "r²SCAN, with Bader's analysis of the density", "program": "our DFT code", "known_error": "In our tests on over 100 crystals, our DFT code's and VASP's mean charges of an element differed by 0.01 e in the median, and by about 0.3 e at most, in perchlorates, where our DFT code's match a calculation with all the electrons."}, "notes": ["Sites are numbered by element in the order of the structure's list, and are given only where an element's atoms differ by 0.05 e or more.", "A Bader charge is not an oxidation state: in a salt it's usually smaller, and in an alloy it also counts how the atoms share the space.", "Our own script averages the atoms' charges, and gives any maximum of the density on a bond between two like atoms of a non-metal or metalloid to those atoms.", "Electrons between the atoms, as in an electride, count as an atom's unless the density has a maximum there."], "values": {"mean_charges_e": {"Ti": 1.28, "V": -0.08, "Rh": -1.67}, "charges_of_unlike_sites_e": {"Rh1": -2.06, "Rh2": -1.48}, "mean_basin_volumes_Å3": {"Ti": 10.0, "V": 14.1, "Rh": 20.8}}, "structure": {"cell": {"a": 4.355, "c": 12.296}, "sites": [["Ti", "8g", 0, 0.5, 0.1222], ["V", "2a", 0, 0, 0], ["Rh", "2b", 0, 0, 0.5], ["Rh", "4e", 0, 0, 0.2514]], "relaxed_in": "r²SCAN", "starting_structure": "a guess, made by putting other elements into another crystal's structure, and relaxing or resizing it with learned potentials"}, "ground_state": {"method": "r²SCAN", "program": "our DFT code", "energy_above_hull_meV_per_atom": 0, "magnetic_order": "none"}, "run_times": {"this_property": ["Our DFT code, r²SCAN single point with Bader charges (8 atoms, 784 k-points): 21 s on 4 vCPUs (AMD EPYC)."]}}